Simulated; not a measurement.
{"reaction": "ZrCl4 + AlH(CH3)2 → ZrHCl3 + Al(CH3)2Cl", "what": "Exchange of ligands in the gas: Cl on Zr changes places with H on the Al of AlH(CH3)2.", "about": "One reaction of two uncharged molecules in the gas. The first is a precursor for atomic layer or chemical vapour deposition, a fragment of one or the product of its earlier exchanges, and the other a co-reactant, etchant, by-product or radical that it may meet. Such reactions run where doses overlap, and are only analogues of those on a surface. The reaction was listed by rule, so the same pair may react faster in another way, and its molecules may never have been made. Each is taken as a monomer, though some, such as BH3 and many of Al's, dimerise. Formulas show which atoms are joined, and no multiple bonds.", "method": {"program": "PySCF 2.15.1, in Gaussian basis sets with density fitting. Elements beyond Kr have scalar-relativistic core potentials, and lighter ones no relativity.", "search": "The learned potential OrbMol-v2 searched each molecule's shapes, conformers and spins. It sought the path from random guesses with the bonds half made, and by drawing the free molecules together, and followed each saddle down on both sides. Isomers of one complex are taken to interconvert freely.", "structures": "The lowest few forms of each molecule and the lowest path's saddles were relaxed in ωB97X-D3(BJ), in def2-TZVP with def2-SVP on C and H. So were that path's intermediates, and the reactants' complex and the deepest one where the potential binds them by over 34 kJ/mol, in one whole spin. That functional also gave the harmonic vibrations (by finite differences), the dipoles, the Mayer bond orders and the Hirshfeld charges, whose free atoms are spherical, spin-restricted Hartree–Fock ones.", "energies": "Single points on those structures in def2-TZVPD, with no counterpoise correction. ωB97M-V is the main method, and each molecule has the spin that is lowest in it. Open shells are unrestricted, and so is a singlet saddle, pair's complex or molecule with a partly filled d shell, where ωB97X-D3(BJ) finds that lower. Those states were tested for stability only in that functional, from which the others start. The d⁰ molecules of Cr, Ru and Os were tested too, unless a doubt says otherwise, but are taken as open shells only where all four functionals prefer that by 8 kJ/mol or more, since exact exchange favours it. Other singlet molecules are restricted and untested. r²SCAN has no exact exchange, and usually puts barriers too low. Spin–orbit coupling is left out, but for the levels of free O, OH and halogen atoms, which are from separate first-order PBE0 runs in our DFT code.", "CCSD(T)": "On restricted Hartree–Fock orbitals with a frozen core, in def2-TZVPP, plus MP2's change on going to def2-QZVPP. It isn't extrapolated to a complete basis. Transition metals' outer s and p shells, and the d shells of Ga to Br and In to I, are correlated in these valence bases with no counterpoise correction, which overbinds their saddles and complexes (by up to 26 kJ/mol, or 39%, in a few tests in MP2).", "thermal_terms": "Ideal gases at 1 bar, of rigid rotors with unscaled harmonic vibrations, each in one conformer. The entropy of modes under about 100 cm⁻¹ is damped by Grimme's formula. All the methods share these terms.", "rates": "Transition-state theory from the free reactants over each saddle, with Eckart's tunnelling. That is in series with their meeting, as hard spheres 5 Å across, and with the products' parting, by detailed balance with such a meeting (or for a single product, with its falling apart at kT/h). They're forward rates, in the limit of high pressure, with any complex in a steady state. An error of 10 kJ/mol changes one eightfold at 300 °C. The shared entropies' error can be tenfold too, and isn't in the spread."}, "known_errors": ["Against measurements on small molecules, ωB97M-V missed three of our five marks. Its reaction enthalpies are off by 7 kJ/mol on average (8%) in 27 cases with no transition metal, which passed, and by 20 (24%) in 14 with one, which missed. Its 16 rates of abstraction are off threefold on average, which passed. Its 12 other rates are off twentyfold, and their changes between like cases by 106%, which missed. The worst are its only two of transition metals: Ti(NMe2)4 with NH3 is ten million times too slow, for no known reason, and Fe(CO)4 with H2, which changes spin, 20,000 times too fast. Its 20 activation energies are off by 7 kJ/mol (42%), which missed. In that order CCSD(T), which lacks that Ti case, is off by 6%, 16%, elevenfold, eightfold and 21%. Four more cases have no calculated rate. Nearly all the rates are of silanes and germanes, and none is of Mo, W, Ru, Rh or Ir, nor of an exchange between centres, a silylation, an addition to an oxo or a transfer of O.", "In 47 random cases with a rate, most of them small, a separate search from other random starts gave one over ten times higher in 1 (2%), by 300,000 times, and over ten times lower in 2.", "DFT refines only the potential's lowest saddle for a stage, unless that fails. "], "molecules": {"ZrCl4": {"spin": "singlet", "reacting_bonds": ["Zr–Cl 2.31 Å, order 1.12"], "charges_e": ["Zr +0.63"], "dipole_D": 0.01, "symmetry_number": 12}, "AlH(CH3)2": {"spin": "singlet", "reacting_bonds": ["Al–H 1.59 Å, order 0.94"], "charges_e": ["Al +0.55"], "dipole_D": 0.75, "symmetry_number": 2}, "ZrHCl3": {"spin": "singlet", "reacting_bonds": ["Zr–H 1.82 Å, order 0.98"], "charges_e": ["Zr +0.64"], "dipole_D": 0.07, "symmetry_number": 3}, "Al(CH3)2Cl": {"spin": "singlet", "reacting_bonds": ["Al–Cl 2.11 Å, order 1.14"], "charges_e": ["Al +0.58"], "dipole_D": 2.18, "symmetry_number": 2}}, "reaction_enthalpy_at_298_K_kJ_mol": {"ωB97M-V": 22.3, "PW6B95-D3(BJ)": 28.6, "PBE0-D3(BJ)": 28.5, "r²SCAN-D4": 30.6, "CCSD(T)": 28.9, "range": "8.3 kJ/mol, 30% of their mean size", "signs": "agree"}, "of_which_zero_point_kJ_mol": 0.7, "reaction_entropy_at_298_K_J_mol_K": 13.9, "ωB97M-V_reaction_free_energy_at_1_bar_kJ_mol": {"100 °C": 16.9, "200 °C": 15.2, "300 °C": 13.5, "400 °C": 11.8}, "paths": [{"whole_spin": "singlet", "tries": 64, "path": "The lowest found. A lower one may exist.", "stages": [{"no_barrier": "On the potential the free reactants can fall together into an intermediate with both the old and the new bonds with no barrier. ωB97X-D3(BJ) single points at 22 places on that approach, from +2 to -128 kJ/mol over those molecules in their lowest spins, show none over 4 kJ/mol, though one between two of them wouldn't show, and that functional and basis tend to bind more than ωB97M-V does."}, {"no_barrier": "On the potential the free products can fall together into an intermediate with both the old and the new bonds with no barrier. ωB97X-D3(BJ) single points at 25 places on that approach, from +1 to -160 kJ/mol over those molecules in their lowest spins, show none over 4 kJ/mol, though one between two of them wouldn't show, and that functional and basis tend to bind more than ωB97M-V does."}], "lowest_complexes_found": [{"what": "an intermediate with both the old and the new bonds", "enthalpy_over_the_free_reactants_at_298_K_kJ_mol": {"ωB97M-V": -94.2, "PW6B95-D3(BJ)": -103.0, "PBE0-D3(BJ)": -98.7, "r²SCAN-D4": -94.1, "range": "8.9 kJ/mol, 9% of their mean size", "signs": "agree"}, "entropy_at_298_K_J_mol_K": -174.4, "parting": ["Zr–Cl 2.64 Å, order 0.48", "Al–H 1.67 Å, order 0.51"], "forming": ["Zr–H 2.06 Å, order 0.43", "Al–Cl 2.24 Å, order 0.73"], "other_bonds_between_the_two": ["Zr–Al 2.76 Å, order 0.26", "Zr–C 2.64 Å, order 0.33"], "charge_on_the_first_reactants_atoms_e": -0.13}]}], "rates": {"no_saddle": "The methods enter only by the reaction's free energy, so their agreement says nothing of the rate's error.", "°C": [100, 200, 300, 400], "log10_rate_constant_cm3_per_molecule_and_s": {"ωB97M-V": [-11.9, -11.2, -10.7, -10.4], "PW6B95-D3(BJ)": [-12.8, -11.9, -11.3, -10.8], "PBE0-D3(BJ)": [-12.8, -11.9, -11.3, -10.8], "r²SCAN-D4": [-13.1, -12.1, -11.5, -11.0], "CCSD(T)": [-12.8, -11.9, -11.3, -10.9], "range": [1.2, 0.9, 0.8, 0.6]}, "ωB97M-V_log10_chance_per_collision": [-2.4, -1.8, -1.3, -1.0], "ωB97M-V_limited_at_300_°C_by": "the products' parting, so this is only a ceiling, and the need to line up can make the real rate far lower"}, "run_times": ["search over shapes, conformers and spins, with the learned potential OrbMol-v2, 4 runs (5 to 10 atoms): 13 to 28 s each on 4 vCPUs (AMD EPYC, Intel Xeon).", "ωB97X-D3(BJ) relaxations and vibrations, and single points in four functionals, in PySCF, 2 runs (5 atoms): 91 to 164 s each on 8 vCPUs (AMD EPYC).", "ωB97X-D3(BJ) relaxations and vibrations, and single points in four functionals, in PySCF, 2 runs (10 atoms): 106 to 141 s each on 4 vCPUs (AMD EPYC).", "search for a reaction's path, with the learned potential OrbMol-v2 (15 atoms): 244 s on 16 vCPUs (Intel Xeon).", "ωB97X-D3(BJ) single points along a path, in PySCF, 2 runs (15 atoms): 323 to 500 s each on 8 vCPUs (AMD EPYC).", "ωB97X-D3(BJ) relaxation of a complex, its vibrations, and single points in four functionals, in PySCF, 2 runs (15 atoms): 1,216 to 2,781 s each on 8 vCPUs (AMD EPYC, Intel Xeon).", "CCSD(T) in a triple-zeta basis, and MP2 in that and a quadruple-zeta one, in PySCF, 3 runs (5 to 10 atoms): 118 to 273 s each on 8 vCPUs (AMD EPYC).", "CCSD(T) in a triple-zeta basis, and MP2 in that and a quadruple-zeta one, in PySCF (10 atoms): 158 s on 4 vCPUs (AMD EPYC)."]}